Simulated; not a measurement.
{"formula": "Hg3PaCl6", "space_group": "C2/m", "property": "Bader charges", "method": {"name": "r²SCAN+rVV10, with Bader's analysis of the density", "program": "our DFT code", "known_error": "In our tests on over 100 crystals, our DFT code's and VASP's mean charges of an element differed by 0.01 e in the median, and by about 0.3 e at most, in perchlorates, where our DFT code's match a calculation with all the electrons."}, "notes": ["A Bader charge is not an oxidation state: in a salt it's usually smaller, and in an alloy it also counts how the atoms share the space.", "Our own script averages the atoms' charges, and gives any maximum of the density on a bond between two like atoms of a non-metal or metalloid to those atoms.", "Electrons between the atoms, as in an electride, count as an atom's unless the density has a maximum there.", "The values leave out spin–orbit coupling.", "The remaining notes are on the crystal's structure and ground state.", "Few compounds of Pa have been made, so a missing competing phase is likelier than usual."], "caution": "The crystal's structure or ground state is in some doubt; see the notes after the results.", "values": {"mean_charges_e": {"Hg": 0.27, "Pa": 2.66, "Cl": -0.58}, "mean_basin_volumes_Å3": {"Hg": 32.1, "Pa": 17.6, "Cl": 33.0}}, "structure": {"cell": {"a": 11.348, "b": 8.954, "c": 8.058, "beta": 128.97}, "sites": [["Hg", "2a", 0, 0, 0], ["Hg", "4i", 0.0092, 0, 0.3408], ["Pa", "2d", 0, 0.5, 0.5], ["Cl", "4i", 0.4132, 0, 0.7225], ["Cl", "8j", 0.1965, 0.2968, 0.7382]], "relaxed_in": "r²SCAN+rVV10", "starting_structure": "a guess, made by putting other elements into another crystal's structure, and relaxing or resizing it with learned potentials"}, "ground_state": {"method": "r²SCAN+rVV10", "program": "our DFT code", "energy_above_hull_meV_per_atom": 0, "magnetic_order": "none"}, "notes_on_the_results": {"notes": ["The remaining notes are on the crystal's structure and ground state.", "The crystal's relaxation began in space group P2_1/c with 20 atoms in the primitive cell, and ended within 0.03 Å of the higher symmetry of space group C2/m.", "r²SCAN puts the filled 5f levels of protactinium too high and the empty ones too low, which can close a gap. Such salts are usually insulators, so the real crystal may well have a gap."]}, "run_times": {"this_property": ["Our DFT code, r²SCAN+rVV10 single point with Bader charges (20 atoms, 150 k-points): 1.8 min on 16 vCPUs (Intel Xeon)."]}}